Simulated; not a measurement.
{"film": "amorphous In–Ga–Zn oxide (In:Ga:Zn = 1:1:4)", "defect": "an added N₂ molecule", "series": "N₂ molecules in amorphous In–Ga–Zn oxide (In:Ga:Zn = 1:1:4), from site to site", "method": "Plane-wave PAW DFT in our DFT code, at the one k-point (¼, ¼, ¼) and at the film's own fixed lattice. r²SCAN found the structures, with the middle of a smooth cutoff at 330 eV in the searches and then at 540 eV. HSE06, DD-PBE0 and HISS are single points at those structures, at 510 eV. DD-PBE0 has 1/ε∞ = 0.272 of exact exchange, by the film's calculated ε∞, and HISS is a double range-separated hybrid. An even number of electrons was relaxed without spin, and then tested for a lower magnetic state in r²SCAN, but not in the hybrids. \"HSE06, relaxed\" is no single point, but has each structure converged again in HSE06. At each charge DFT relaxed starting structures about the site. Where a first round of those gave a form of the wanted sort, with an even number of electrons, a learned potential proposed more. The lowest form of that sort was taken, which needn't be the lowest in the cell. Where hops were searched, it then settled, step by step, into any lower minimum that it reaches with its charge kept, either over less than 0.2 eV or, if that minimum is no hop away, by a way no higher than its lowest hop. The film wasn't annealed about it. Only whole, neutral N₂ was searched. The first starts lay within about 3.5 Å of the chosen O, and were followed wherever they relaxed to. No dispersion correction was added, which would lower a molecule's energy in the film. Its turning and rattling are treated as harmonic vibrations, which is crude in a wide void. A formation energy counts from the free molecule at rest. The edges are from a 2×2×2 mesh through Γ. Electrons that spread over more than a quarter of the atoms are the band's, and give no value. Atoms' charges and spins, lengths and harmonic wavenumbers are r²SCAN's, the last with all but the defect's own atoms held. A free energy adds the ideal gases, those atoms' modes and an O₂'s spin states, less the chosen O's three modes for each O of the film that those atoms include or replace, and no other change in the film's vibrations or edges. To see whether the glass itself had relaxed, each of r²SCAN's forms was undone and relaxed, which can miss a gain. A form one hop away wasn't, and may include one. It's the end of a hop that was recorded, and others may end lower. In, Ga and Zn count as bonded to O, F or N within 2.65, 2.35 and 2.5 Å, and to Cl within 0.35 more. Two anions are bonded within 2.1 Å, or 2.3 with Cl. A metal's count of O leaves out an added O₂. Its bond to O is broken or made if it passes that length by 0.15 Å on both sides. Coordinates are in Å from the middle of the defect's anions, or from the O that has most of a lone hole, as are a form's distances to the chosen site and to other forms. The film's change leaves out any atom that is added or taken out, with its bonds.", "film's_making": "The film is modelled by 6 cubic, periodic and stoichiometric cells of 156 atoms, with no surface and no hydrogen of their own. A learned potential cooled each from a melt, at 10 K/ps from 1,900 to 700 K, at no pressure. 2 more of this film's cells were dropped for beginning to crystallise. r²SCAN relaxed the cells to zero pressure, though a cube keeps a shear stress of about 1 GPa, and aged them: it put a vacancy (neutral, and +2) or a proton at each O, or a hydride beside each metal atom, relaxed, undid that and relaxed again, and kept any form that was over 0.04 eV lower with no O–O or metal–metal bond. A wider search can still find lower ones. A sputtered or ALD film isn't made so, and its structure may differ.", "known_errors": "At 30 sites of ten such defects in three compositions, r²SCAN's search was repeated with up to twice the starts and other random shakes. Of their 55 forms, 51 kept their energy within 0.05 eV. The other four differed by 0.3 to 0.5 eV (20 to 35% of r²SCAN's mean gap), two each way, so a search can miss a lower form. In cells four times as large, relaxed again in r²SCAN at the lower cutoff and with no new search, 55 formation energies moved by 0.13 eV, and 39 levels by 0.12 (root mean squares; both about 9% of that gap). Those of charged added O, of two holes and of two trapped electrons moved by up to 0.5. At the same structures, 16 r²SCAN levels differed in VASP by 0.04 eV, and 47 formation energies by 0.08 (root mean squares; 3 and 6% of that gap).", "lab_check": "No energy or level of this defect in an amorphous film was compared with a measurement, so those and their trends with composition are unchecked.", "cell": {"atoms": "In12 Ga12 Zn48 O84", "side_Å": 12.49, "film's_density_g/cm³": 5.7}, "site": "cell 1, site 92, an O that was chosen beside its cell's widest void", "cell's_gap_eV": {"r²SCAN": 1.2, "HSE06": 2.38, "DD-PBE0": 3.29, "HISS": 3.28, "HSE06, relaxed": 2.43}, "charges": [{"charge": "0", "starting_structures": "27", "it_is": "an N₂ molecule", "bonds": ["N–N at 1.099 Å"], "its_anions": [{"atom": "N", "its_metals_(and_how_many_O_each_has)": "none", "Bader_charge_e": -0.03}, {"atom": "N", "its_metals_(and_how_many_O_each_has)": "Zn at 2.30 Å (4 O)", "Bader_charge_e": -0.08}], "from_the_chosen_site_Å": 2.71, "film's_change": {"furthest_move": "O by 0.41 Å"}, "atoms_within_3.5_Å_xyz": "N 0.51 -0.10 0.17; N -0.51 0.10 -0.17; Zn -1.67 1.60 1.12; O 1.72 -1.15 -1.87; Zn 0.86 -0.44 2.64; O -0.75 0.61 2.70; O -0.46 -2.90 -0.24; Zn 2.00 0.74 -2.15; O 0.50 1.95 -2.31; In 0.05 -2.37 -2.12; Zn -1.60 1.53 -2.40; O -2.19 2.33 -0.65; O 0.98 2.97 1.02; O 2.46 0.68 2.30; O 1.43 -2.26 2.18", "its_own_atoms'_wavenumbers_cm⁻¹": [2328, 244, 216, 164, 109, 107], "formation_energy_eV": {"r²SCAN": 0.57, "HSE06": 0.99, "DD-PBE0": 0.96, "HISS": 0.87, "HSE06, relaxed": 0.98}, "to_add_for_a_free_energy_eV": {"against": "1 bar of N₂", "100 °C": 0.57}}], "note_on_the_runs": "A run of rough relaxations has up to four, with the time of all and the steps of the longest.", "run_times": ["rough r²SCAN relaxations of a search, in our DFT code, 8 runs (156 to 158 atoms): 73 to 865 s each on 4 vCPUs (AMD EPYC, Intel Xeon).", "relaxations with a learned potential, and not DFT (158 atoms): 6 s on one shared H100.", "r²SCAN relaxation and single point, in our DFT code (158 atoms): 239 s on 8 vCPUs (Intel Xeon).", "single points in HSE06, DD-PBE0, HISS, with the search for lower states, in our DFT code (158 atoms): 52 s on one H100.", "HSE06 relaxation and single point, in our DFT code (158 atoms): 25 s on one H100.", "r²SCAN force constants by finite differences, in our DFT code, 2 runs (156 to 158 atoms): 436 to 880 s each on 8 vCPUs (Intel Xeon).", "the molecule N₂ in each method, with its modes, in our DFT code (2 atoms): 216 s on 8 vCPUs (Intel Xeon).", "rough r²SCAN relaxations of a search, in our DFT code (156 atoms): 11 s on one H200.", "r²SCAN relaxation and single point, in our DFT code (156 atoms): 15 s on one H200.", "single points in HSE06, DD-PBE0, HISS, with the search for lower states, in our DFT code (156 atoms): 35 s on one H200.", "HSE06 relaxation and single point, in our DFT code (156 atoms): 19 s on one H200.", "single points in r²SCAN, HSE06, DD-PBE0, HISS, with the search for lower states, in our DFT code (156 atoms): 98 s on one H200.", "single points in HSE06, with the search for lower states, in our DFT code (156 atoms): 32 s on one H200."]}